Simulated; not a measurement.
{"what": "One Ar atom of 15 eV hits bare W(110), after adding 14.2 O per nm², along the normal, as an ion from a plasma would", "aimed_at": "point 1 of an evenly scattered sequence", "series": "Other records change one of the energy, the projectile, the angle, the aim and the surface.", "method": "Born–Oppenheimer dynamics on r²SCAN forces from plane-wave PAW DFT in VASP, at a cutoff of 400 eV, with the PAW files W_sv_GW, O_GW_new and Ar_GW, the Γ point, Gaussian smearing of 0.2 eV and no dipole correction. Our script moved the atoms by velocity Verlet, with a varying time step. The slab was relaxed in r²SCAN, to forces of 0.02 eV/Å, and starts at rest, with no thermal or zero-point motion. The Ar arrives as a neutral atom with 15 eV far from the surface, and stands for an ion that has been neutralised on its way in. The atoms at the slab's back are on weak springs, with friction and a mass of at least 16 daltons, so that they take up the shock as a deep solid would. Atoms over 5.4 Å to the side of the first contact have a weaker friction, which takes up what would have spread sideways, unless the projectile has touched them or they're off their sites. Spin-polarised states are tried as atoms come loose, but only for H and for those with two or more unpaired electrons when free, and not always for fast ones, which can be taken out from 1 Å beyond a bond's length. If a trial's state is lower, and the atom or group that gains the moment is loose, that gets the difference back as motion, having been pulled back by too high a state. Otherwise the difference is lost. Whatever comes clear of the slab is taken out of the cell, and its energy is corrected for the rest of its way by calculating it and the slab apart. The run ends 60 fs after the last atom had 1 eV or was on its way out, or at a limit of time or steps. It goes on for up to 510 fs after the hardest collision while a halogen, or a projectile heavier than He, is driven in and most of the energy is potential, since it may then rebound. If a bond has changed, an atom other than H is over 2 Å from its place, or the slab has gained or lost an atom, it's then relaxed with its back held, which is a sudden quench.", "surface": "The slab was cut from the bulk crystal, with 5 atomic layers. The lowest 2 are held at the bulk's places. The modified layer is the lowest of 25,425 structures that a search on learned potentials tried, of which r²SCAN+rVV10 in our DFT code relaxed and ranked the best. It needn't be the form that a plasma leaves. For this impact it was repeated sideways, to 2.17 times the area. The cell is W₁₃₀O₂₆, over 184 Å², and 10.1 Å thick. Here only 26 atoms count as its back, and the rest are free.", "known_errors": "This is one trajectory, and no yield or mean. The first collision changes smoothly with the aim and the energy, but what leaves and what damage stays can change wholly with a shift of a few tenths of an Å, as a real surface's vibrations would bring. The surface is undamaged, where one under a plasma is soon disordered. The electrons stay in their ground state, so an ion's neutralisation energy and any heating of the electrons are left out. Along the part of its path that lies no more than 1 Å outside the slab, Lindhard and Scharff's formula puts the projectile's loss to them at 0.5 eV (3% of its energy), which is only a rough guide for so slow an atom. The usual cells' sizes and frictions were tested with the learned potential NEP89 and a ZBL repulsion, on 780 impacts of Ar at 25 to 75 eV on 13 surfaces, against cells of about 800 to 1,500 atoms, which for the amorphous ones were wider but no deeper. The projectile's fate was the same in 97%, and the energy that it kept differed by a mean 0.4% of the impact's. Where either cell lost an atom off its top, both lost as many in about 70%. The counts of broken bonds differed by 28% of their mean. This sort of impact hasn't been checked against measurements.", "depths": "Depths count down from the host's top, which is the highest atom of its own elements in the slab at rest, outside any loose molecule, and are negative above that. Bonds are judged by distance.", "first_atoms_near_the_line_of_flight_in_r²SCAN": [{"atom": "O", "depth_Å": -1.19, "off_the_line_by_Å": 1.43, "bonded_to": "3 W", "its_shortest_bond_Å": 1.99, "Bader_charge_e": -1.05}, {"atom": "O", "depth_Å": -1.19, "off_the_line_by_Å": 1.75, "bonded_to": "3 W", "its_shortest_bond_Å": 1.99, "Bader_charge_e": -1.05}, {"atom": "O", "depth_Å": -1.19, "off_the_line_by_Å": 1.89, "bonded_to": "3 W", "its_shortest_bond_Å": 1.99, "Bader_charge_e": -1.05}, {"atom": "W", "depth_Å": 0.0, "off_the_line_by_Å": 1.16, "bonded_to": "10 W and 3 O", "its_shortest_bond_Å": 1.99, "Bader_charge_e": 1.02}], "outcome_in_r²SCAN": "The Ar is reflected, and keeps 6.20 eV (41.4% of its energy). Nothing else leaves within 304 fs. No bond is left broken or new.", "the_trajectory_in_r²SCAN": {"fs": 304, "steps": 121, "the_projectile's_greatest_depth_Å": -1.62, "its_closest_approaches_Å": {"O": 1.96, "W": 1.99}, "what_came_clear": [{"what": "Ar", "through": "the top", "clear_after_fs": 115, "kinetic_energy_far_away_eV": 6.2, "degrees_from_the_normal": 9, "turned_by_degrees": 171, "cost_of_the_rest_of_its_way_when_taken_out_eV": 0.02}], "greatest_kinetic_energy_of_one_of_the_slab's_atoms_eV": {"W": {"in_the_trajectory": 0.85, "from_a_head-on_collision_of_two_free_atoms": 8.8}, "O": {"in_the_trajectory": 1.41, "from_a_head-on_collision_of_two_free_atoms": 12.25}}, "where_the_energy_is_at_the_end_eV": {"the_motion_of_all_that_left": 6.2, "the_motion_of_all_that_stayed": 3.86, "potential_energy": 3.7, "taken_up_by_friction": 1.27, "lost_by_the_total's_error": -0.04}, "some_steps": {"columns": ["fs", "the projectile's depth, Å", "its kinetic energy, eV", "its nearest atom, Å", "the slab's kinetic energy, eV", "the potential energy, eV"], "rows": [[1.3, -4.23, 15.03, "O 3.36", 0.0, -0.04], [8.9, -3.58, 14.89, "O 2.79", 0.0, 0.1], [16.6, -2.94, 13.67, "O 2.28", 0.03, 1.27], [26.2, -2.24, 8.18, "O 1.96", 0.99, 5.78], [43.8, -1.62, 0.17, "W 1.99", 3.13, 11.65], [45.7, -1.62, 0.22, "W 2.00", 3.62, 11.12], [64.6, -2.19, 4.67, "O 2.24", 2.72, 7.59], [77.4, -2.84, 5.97, "O 2.70", 2.62, 6.35], [89.4, -3.48, 6.2, "O 3.11", 2.97, 5.73], [101.3, -4.12, 6.23, "O 3.37", 4.23, 4.4], [113.1, -4.76, 6.22, "O 3.71", 3.21, 5.4], [154.2, null, null, null, 4.51, 3.98], [278.5, null, null, null, 3.07, 4.67]]}}, "the_hardest_collision": {"about": "The step with the greatest force on the projectile, before anything had left. Its potential energy counts from the slab at rest and the projectile far away, and is a single point in each method on r²SCAN's structures. ", "fs": 43.8, "depth_Å": -1.62, "nearest_atom": "W", "distance_Å": 1.99, "r²SCAN_force_eV_per_Å": 17.1, "the_projectile's_kinetic_energy_eV": 0.17, "potential_energy_eV": {"r²SCAN": 11.65, "r²SCAN+rVV10": 11.4, "PBEsol": 10.81, "RPBE": 12.6}, "the_methods'_spread": "1.79 eV, which is 12% of the impact's energy"}, "starting_structure": {"about": "36 atoms at and beneath the first contact, relaxed in r²SCAN. All places are in Cartesian Å, with x and y from the aim, and z from the host's top. The line of flight crosses x = y = 0 at z = 3.19.", "cell": [[8.579, -10.784, 0.0], [13.821, 4.044, 0.0], [0.0, 0.0, 24.1]], "atoms": ["O 1.43 0.12 1.19", "O -0.96 1.46 1.19", "O -1.43 -1.23 1.19", "O 0.95 -2.58 1.19", "O 1.90 2.81 1.19", "O -3.82 0.12 1.19", "O 3.81 -1.23 1.19", "O -0.48 4.16 1.19", "O -1.91 -3.93 1.19", "O -3.34 2.81 1.19", "O 4.29 1.47 1.19", "W 0.27 -1.13 0.00", "W 0.75 1.56 0.00", "W -2.11 0.22 0.00", "W 3.13 0.22 0.00", "W -1.63 2.91 0.00", "W -2.59 -2.48 0.00", "W 2.66 -2.48 0.00", "W -0.20 -3.83 0.00", "W 1.23 4.26 0.00", "W 3.61 2.91 0.00", "W -4.49 1.57 0.00", "W -4.97 -1.13 0.00", "W -0.73 0.95 -2.24", "W 1.66 -0.39 -2.24", "W -1.20 -1.74 -2.24", "W 2.13 2.30 -2.24", "W 1.18 -3.09 -2.24", "W -3.59 -0.39 -2.24", "W -0.25 3.65 -2.24", "W -3.11 2.30 -2.24", "W 4.04 -1.74 -2.24", "W 4.51 0.95 -2.24", "W 0.21 -1.04 -4.49", "W 0.69 1.65 -4.49", "W -2.17 0.30 -4.49"]}, "run_times": ["r²SCAN relaxation in VASP (156 atoms): 6,117 s on 32 vCPUs (AMD EPYC).", "single points of a free atom or molecule in VASP, in several spin states (r²SCAN) (1 atoms): 32 s on 16 vCPUs (AMD EPYC).", "a leg of a r²SCAN trajectory in VASP, 3 runs (157 atoms): 7,125 to 12,239 s each on 32 vCPUs (AMD EPYC, Intel Xeon).", "single points in VASP (r²SCAN, r²SCAN+rVV10, PBEsol, RPBE), 2 runs (156 to 157 atoms): 2,178 to 2,366 s each on 32 vCPUs (AMD EPYC, Intel Xeon).", "single points of a free atom or molecule in VASP, in several spin states (r²SCAN, r²SCAN+rVV10, PBEsol, RPBE) (1 atoms): 54 s on 16 vCPUs (AMD EPYC).", "r²SCAN single point in VASP, with Bader's charges by critic2 (156 atoms): 2,595 s on 32 vCPUs (AMD EPYC)."]}